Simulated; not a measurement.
{"film": "amorphous Ga–Zn oxide (Ga:Zn = 1:2)", "defect": "an added N₂ molecule", "series": "N₂ molecules in amorphous Ga–Zn oxide (Ga:Zn = 1:2), from site to site", "method": "Plane-wave PAW DFT in our DFT code, at the one k-point (¼, ¼, ¼) and at the film's own fixed lattice. r²SCAN found the structures, with the middle of a smooth cutoff at 330 eV in the searches and then at 540 eV. HSE06, DD-PBE0 and HISS are single points at those structures, at 510 eV. DD-PBE0 has 1/ε∞ = 0.302 of exact exchange, by the film's calculated ε∞, and HISS is a double range-separated hybrid. An even number of electrons was relaxed without spin, and then tested for a lower magnetic state in r²SCAN, but not in the hybrids. \"HSE06, relaxed\" is no single point, but has each structure converged again in HSE06. At each charge DFT relaxed starting structures about the site. Where a first round of those gave a form of the wanted sort, with an even number of electrons, a learned potential proposed more. The lowest form of that sort was taken, which needn't be the lowest in the cell. Where hops were searched, it then settled, step by step, into any lower minimum that it reaches with its charge kept, either over less than 0.2 eV or, if that minimum is no hop away, by a way no higher than its lowest hop. The film wasn't annealed about it. Only whole, neutral N₂ was searched. The first starts lay within about 3.5 Å of the chosen O, and were followed wherever they relaxed to. No dispersion correction was added, which would lower a molecule's energy in the film. Its turning and rattling are treated as harmonic vibrations, which is crude in a wide void. A hop moves the defect by over 1.5 Å, or changes which anions are bonded to each other. It keeps its charge all the way, and in r²SCAN has a barrier back of at least 0.15 eV. Ways on which the charge leaves for a band weren't aimed at, and don't count. A hop may only cross the void that it's in, and leaving that can take several times as much, so the lowest doesn't show how mobile it is. It starts beside its cell's widest void, so the barriers to leaving that are probably higher than those between narrower places. A hop's barrier is r²SCAN's highest saddle over the start, with no zero-point energy or correction for images. Where it has several, those within 0.1 eV of that one were tested too, and some lower ones, as where its prefactor is large. Its rate adds the waiting time over any of them that lengthens the wait by a quarter or more in some method. An untested one may still be the slowest. A rate is along that one way, and counts no time in any minimum but the start. A hop's end may fall further. A single hop may be undone, so these aren't the activation energies of diffusion. Climbing-image nudged elastic bands (NEBs) ran towards the likeliest neighbouring minima. A saddle was sought at each hump, and any that converged was relaxed down both sides, until saddles, or NEBs with no hump, joined the two ends, or a few rounds had run. The lowest hops found are given, with each sort of end in turn. Rates are from harmonic transition-state theory with quantum modes and no thermal expansion, times Skodje and Truhlar's tunnelling factor for a parabolic barrier. A prefactor is one saddle's rate divided by exp(−barrier/kT), so it includes the zero-point energy, which the barrier leaves out. Every method's rate has r²SCAN's prefactor, in which any other mode within 15 cm⁻¹ of zero counts as 15. The modes are the whole cell's, at the lower cutoff. Structures and charges are r²SCAN's. A way that was still unjoined after a few rounds of NEBs was dropped, unless those put it under every joined hop, in which case more were run. In, Ga and Zn count as bonded to O, F or N within 2.65, 2.35 and 2.5 Å, and to Cl within 0.35 more. Two anions are bonded within 2.1 Å, or 2.3 with Cl. A metal's count of O leaves out an added O₂. Its bond to O is broken or made if it passes that length by 0.15 Å on both sides.", "film's_making": "The film is modelled by 7 cubic, periodic and stoichiometric cells of 156 atoms, with no surface and no hydrogen of their own. A learned potential cooled each from a melt, at 30 K/ps from 1,900 to 700 K, at no pressure. Most compositions were cooled more slowly, but those like this one then tend to crystallise. 1 more of this film's cells was dropped for beginning to crystallise. r²SCAN relaxed the cells to zero pressure, though a cube keeps a shear stress of about 1 GPa, and aged them: it put a vacancy (neutral, and +2) or a proton at each O, or a hydride beside each metal atom, relaxed, undid that and relaxed again, and kept any form that was over 0.04 eV lower with no O–O or metal–metal bond. A wider search can still find lower ones. A sputtered or ALD film isn't made so, and its structure may differ.", "known_errors": "At 14 sites of seven such defects in two compositions, r²SCAN's search was repeated with about twice the starts and paths. Two, of F and Cl in an O's place, found lower starts and hadn't ended. Of the others' 14 lowest barriers, eight stayed within 0.05 eV, and six fell, by 3 to 23%, so a lower hop is often missed. Converged again in cells four times as large, in r²SCAN at the lower cutoff, 13 barriers moved by 0.06 eV (root mean square; 4% of their mean), and one of them by about 20%. Another, which moves 26 atoms, didn't converge there. At the same structures, 94 r²SCAN barriers, none of them O₂'s, differed in VASP by 0.05 eV (root mean square; 4% of their mean), and the oxide ion's by 9%. Against the RPA at the same structures, 131 barriers of F, Cl, N₂ and the oxide ion differed by 8% in r²SCAN, 4% in HSE06, 5% in DD-PBE0 and 14% in HISS (root mean squares, over their mean of 1.3 eV). These defects' prefactors weren't tested, and nor was the harmonic approximation.", "lab_check": "We know of no measured barrier or rate that is surely this defect's, so these values are unchecked.", "cell": {"atoms": "Ga24 Zn48 O84", "side_Å": 12.62, "film's_density_g/cm³": 5.14}, "site": "cell 7, site 93, an O that was chosen beside its cell's widest void", "charges": [{"charge": "0", "start": {"it_is": "an N₂ molecule", "bonds": ["N–N at 1.097 Å"], "its_anions": [{"atom": "N", "its_metals_(and_how_many_O_each_has)": "Zn at 2.42 Å (4 O)", "Bader_charge_e": -0.11}, {"atom": "N", "its_metals_(and_how_many_O_each_has)": "none", "Bader_charge_e": 0.03}]}, "search": "12 relaxations at neighbouring places, 4 NEBs and 4 saddles, some of which may be the same", "hops": [{"hop": "N₂ moves to another place", "its_move_Å": 4.16, "saddles_on_the_way": 1, "film's_change": {"furthest_move": "N by 4.37 Å", "move_over_0.5_Å": "2 N"}, "saddle": {"its_unstable_mode_moves_most": "N", "bonds": ["N–N at 1.099 Å"], "its_anions": [{"atom": "N", "its_metals_(and_how_many_O_each_has)": "none", "Bader_charge_e": 0.0}, {"atom": "N", "its_metals_(and_how_many_O_each_has)": "Zn at 2.48 Å (4 O)", "Bader_charge_e": -0.08}], "atoms_within_3.5_Å_of_the_moving_N_xyz": "N 0.00 0.00 0.00; N -0.95 -0.34 0.44; O 0.27 1.09 2.34; Zn -1.61 2.03 -0.24; O 0.14 -1.73 -1.95; O -1.75 1.09 -1.85; O 0.41 -2.31 1.48; Ga -1.25 -0.58 -2.42; Zn -0.12 -0.82 2.73; Zn 0.23 -2.93 -0.37; O -0.13 3.11 -0.83; Ga 2.09 1.28 2.08; O -2.52 -1.69 -1.65", "imaginary_wavenumber_cm⁻¹": 91}, "end": {"it_is": "an N₂ molecule", "bonds": ["N–N at 1.097 Å"], "its_anions": [{"atom": "N", "its_metals_(and_how_many_O_each_has)": "none", "Bader_charge_e": -0.05}, {"atom": "N", "its_metals_(and_how_many_O_each_has)": "none", "Bader_charge_e": -0.06}]}, "end_over_the_start_eV": {"r²SCAN": 0.33, "HSE06": 0.35, "DD-PBE0": 0.36, "HISS": 0.39, "HSE06, relaxed": 0.36}, "barrier_eV": {"r²SCAN": 1.04, "HSE06": 1.08, "DD-PBE0": 1.08, "HISS": 1.08, "HSE06, relaxed": 1.09}, "barrier's_range_across_methods": {"eV": 0.05, "percent_of_their_mean": 5}, "zero-point_change_eV": 0.01, "rates": {"100 °C": {"prefactor_THz": 2.6, "log10_of_the_rate_per_second": {"r²SCAN": -1.7, "HSE06": -2.2, "DD-PBE0": -2.1, "HISS": -2.1, "HSE06, relaxed": -2.4}, "range_in_decades": 0.7}, "250 °C": {"prefactor_THz": 2.8, "log10_of_the_rate_per_second": {"r²SCAN": 2.4, "HSE06": 2.1, "DD-PBE0": 2.1, "HISS": 2.1, "HSE06, relaxed": 1.9}, "range_in_decades": 0.5}, "400 °C": {"prefactor_THz": 2.9, "log10_of_the_rate_per_second": {"r²SCAN": 4.6, "HSE06": 4.4, "DD-PBE0": 4.4, "HISS": 4.4, "HSE06, relaxed": 4.3}, "range_in_decades": 0.4}}}], "barriers_of_the_other_hops_that_were_found,_in_r²SCAN_at_the_lower_cutoff_eV": [3.58]}], "note_on_the_runs": "A run of rough relaxations has up to four, with the time of all and the steps of the longest.", "run_times": ["rough r²SCAN relaxations of a search, in our DFT code, 3 runs (158 atoms): 555 to 1,323 s each on 4 vCPUs (AMD EPYC, Intel Xeon).", "rough r²SCAN bands, with their saddles and descents, in our DFT code, 4 runs (158 atoms): 672 to 7,876 s each on 4 vCPUs (AMD EPYC, Intel Xeon).", "r²SCAN saddle search and single point, in our DFT code (158 atoms): 826 s on 8 vCPUs (Intel Xeon).", "single points in HSE06, DD-PBE0, HISS, with the search for lower states, in our DFT code, 2 runs (158 atoms): 43 to 52 s each on one H100.", "HSE06 saddle search and single point, in our DFT code (158 atoms): 38 s on one H100.", "r²SCAN relaxation and single point, in our DFT code (158 atoms): 614 s on 8 vCPUs (Intel Xeon).", "HSE06 relaxation and single point, in our DFT code (158 atoms): 31 s on one H100.", "the whole cell's rough r²SCAN force constants, by finite differences, in our DFT code, 2 runs (158 atoms): 176 to 207 s each on one H100."]}